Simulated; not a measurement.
{"formula": "Ba3As2S7", "space_group": "C2/c", "property": "band gap", "method": {"name": "HSE06, without phonons or spin–orbit coupling, but for the values that name the coupling", "program": "dft", "known_error": "In our tests on 150 semiconductors to which it gave 1 to 4 eV, HSE06 missed the measured gap by 0.3 eV on average, and was up to about 1 eV too narrow in ionic ones."}, "notes": ["HSE06's band edges were sought on its k-mesh, at points where the ground state's bands lie at or near their edges, and where its own levels pointed to a narrower gap. So a place that symmetry doesn't fix is usually taken from those bands, and is only rough.", "Coordinates of k are in the reciprocal axes of the conventional cell."], "values": {"band_gap_eV": 2.99, "gap_type": "indirect", "valence_top_at": "near k = (0.17, 0, 0.39)", "conduction_bottom_at": "near k = (0.49, 0, −0.31)", "least_direct_gap_eV": 3.03, "least_direct_gap_at": "near k = (0.49, 0, −0.31)", "band_gap_with_spin_orbit_eV": 2.98}, "structure": {"cell": {"a": 18.323, "b": 12.146, "c": 13.07, "beta": 110.54}, "sites": [["Ba", "8f", 0.0964, 0.0055, 0.1698], ["Ba", "8f", 0.109, 0.495, 0.6811], ["Ba", "8f", 0.1309, 0.2594, 0.4415], ["As", "8f", 0.0779, 0.2886, 0.9143], ["As", "8f", 0.2206, 0.0168, 0.9831], ["S", "8f", 0.046, 0.25, 0.6179], ["S", "8f", 0.0544, 0.2592, 0.1788], ["S", "8f", 0.0756, 0.4749, 0.9136], ["S", "8f", 0.0875, -0.0024, 0.414], ["S", "8f", 0.1381, 0.2558, 0.1058], ["S", "8f", 0.2428, 0.0974, 0.6277], ["S", "8f", 0.2442, 0.1012, 0.3643]], "relaxed_in": "r²SCAN+rVV10", "starting_structure": "a guess, made by putting other elements into another crystal's structure, and relaxing or resizing it with learned potentials"}, "ground_state": {"method": "r²SCAN+rVV10", "program": "dft", "energy_above_hull_meV_per_atom": 7, "band_gap_eV": 2.29, "magnetic_order": "none"}, "notes_on_the_results": {"notes": ["At their nearest, the two edges' k-points lie 0.22 Å⁻¹ apart.", "The gap with spin–orbit coupling is HSE06's, less the 0.01 eV that the coupling takes from the gap in r²SCAN on this structure."]}, "run_times": {"this_property": ["HSE06 single point with band energies (48 atoms, 4 k-points, bands at 6 k-points): 67 s on 32 vCPUs (AMD EPYC).", "r²SCAN single point, 2 runs (48 atoms): 11 s (9 k-points) and 25 s (30 k-points) on 16 vCPUs (AMD EPYC).", "r²SCAN single point with band energies, 3 runs (48 atoms, 9 k-points): from 38 s to 56 s (both of those: bands at 33 k-points) on 16 vCPUs (AMD EPYC), summing to 2.3 min.", "r²SCAN+SOC single point with band energies (48 atoms, 9 k-points, with a search for the band edges over many further k-points): 2.0 min on 16 vCPUs (AMD EPYC).", "Together these used 1.9 vCPU-hours.", "Of these, the runs added for a study of the band edges with spin–orbit coupling (methods run: r²SCAN, r²SCAN+SOC) used 79 vCPU-minutes.", "A calculation may also rest on runs that weren't added for it."]}}